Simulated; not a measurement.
{"formula": "Sc5Sn2As", "space_group": "I4/mcm", "property": "plasma frequency and Fermi velocity", "method": {"name": "r²SCAN", "program": "The DFT code and BoltzTraP2 26.3.1", "known_error": "In our tests on 28 metals, its plasma frequencies missed the measured ones by 13% in the median and were mostly too high, most of all in the magnets Fe and FeSn, at 1.7 and 2.6 times the measured."}, "notes": ["BoltzTraP2 interpolated the bands from 990 irreducible k-points. The sums over the Fermi surface are at 300 K, without spin–orbit coupling. The plasma frequency is Drude's, unscreened. All electrons are taken to have one mean free path λ, which isn't calculated. Correlations that make electrons heavier are left out.", "These are the figures of the magnetic order that is given, and can change much with that order.", "The remaining notes are on the crystal's structure and ground state.", "r²SCAN can give a metal moments that are too large, or that the real one lacks, and can choose the wrong order."], "caution": "The crystal's structure or ground state is in some doubt; see the notes after the results.", "structure": {"cell": {"a": 7.489, "c": 12.755}, "sites": [["Sc", "4c", 0, 0, 0], ["Sc", "16l", 0.1594, 0.6594, 0.1561], ["Sn", "8h", 0.358, 0.858, 0], ["As", "4a", 0, 0, 0.25]], "relaxed_in": "r²SCAN", "starting_structure": "a guess, made by putting other elements into a known structure and scaling its cell"}, "values": {"plasma_frequency_eV": 2.23, "rms_fermi_velocity_1e5_m_per_s": 2.32, "resistivity_times_mean_free_path_1e-16_ohm_m2": 25.4, "lowest_plasma_frequency_eV": 1.75, "highest_plasma_frequency_eV": 2.43, "resistivity_times_mean_free_path_along_best_axis_1e-16_ohm_m2": 22.7, "resistivity_times_mean_free_path_along_worst_axis_1e-16_ohm_m2": 33.1, "spin_polarisation_of_current_percent": 17}, "ground_state": {"method": "r²SCAN", "program": "dft", "energy_above_hull_meV_per_atom": 182, "magnetic_order": "ferromagnetic", "kind_of_order_is_decided_in_this_method": false}, "notes_on_the_results": {"notes": ["The plasma frequency is 2.43 eV in the ab plane and 1.75 along c, with a root mean square of 2.23.", "The resistivity times λ is 22.7 × 10⁻¹⁶ Ω m² in the ab plane and 33.1 along c, with a harmonic mean of 25.4.", "The mean plasma frequency is 1.70 eV for the majority spin and 1.43 eV for the minority spin, which add in squares. In these sums the two spins have 0.64 and 0.15 states per eV and atom, with root-mean-square velocities of 1.98 and 3.41 × 10⁵ m/s. With one relaxation time, the current's spin polarisation is 17%, in favour of the majority spin.", "The remaining notes are on the crystal's structure and ground state.", "The magnetic order is undecided, since the lowest states are too close to rank with confidence."]}, "run_times": {"this_property": ["r²SCAN single point with band energies, 10 runs (16 atoms, 256 k-points, spin-polarised): from 20 s (bands at 27 k-points) to 3.6 min (bands at 320 k-points) on 16 vCPUs, summing to 14 min.", "BoltzTraP2, band interpolation and Boltzmann transport, 5 runs (16 atoms, 19 bands): from 8 s (27 irreducible k-points) to 19 s (990 irreducible k-points) on 4 vCPUs (AMD EPYC), summing to 53 s.", "Together these used 3.7 vCPU-hours."]}}